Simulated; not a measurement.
{"material": "perovskite CaTiO₃ with 3 Hf for Ti in 8 formula units, with its cations in a quasi-random order, stress-free", "wanted": "its energy against competing phases", "series": ["perovskite ATiO₃ with 3 Hf for Ti in 8 formula units, with its cations in a quasi-random order, stress-free: A changes", "perovskite CaTiO₃ with 3 M for Ti in 8 formula units, with its cations in a quasi-random order, stress-free: M changes", "perovskite CaTiO₃ with n times 1 Hf for Ti, with its cations in a quasi-random order, stress-free: the share changes"], "method": "Plane-wave PAW DFT in VASP 6.6.1 (a patched build, r10), at 0 K and without spin, in a neutral periodic cell, Ca₈Ti₅Hf₃O₂₄. It has a cutoff of 600 eV, mostly the GW potentials, a correction for Pulay stress, and 8 k-points, moved a quarter of a step off Γ. Its cations' order is the one in that cell whose pair correlations are nearest to a random alloy's. The learned potential PET-MAD searched for distortions from 34 shaken starts, and PBEsol relaxed its lowest 3 minima and went on from the lowest. As the cell repeats, its added Hf atoms form endless sheets of sites under 4 Å apart. Each functional relaxed the atoms and the lattice itself, and went on downhill wherever a vibration at Γ was unstable, alone or with a strain, whose stiffness was taken from the learned potential. So only distortions with this cell's period were tried. PBEsol then relaxed the cell again from forms in which some or all of its oppositely polarised chains of octahedra were made parallel. None ended in another form of this phase that was clearly lower. Each other phase has its own search and relaxations, in a cell and on a k-mesh of its own. HSE06's energies are for the r²SCAN+rVV10 structures, as PBEsol's on a fine k-mesh plus the hybrid's change from it on a coarse one.", "definitions": "A formula unit is that of the undoped host, CaTiO₃, with its share of any added or missing atoms. Energies have no zero-point or thermal part, and no surfaces. A cell's framework is the bonds of the cations on Ti's sites, up to 1.3 times each one's mean length. The cell counts as its phase while it keeps most of the ideal framework's bonds, gains few others, and keeps roughly its shape, so it may be tilted, distorted, or rebuilt around a dopant. Coordinations are Hoppe's effective ones. Other compounds of these elements, which weren't tried, may lie lower.", "known_errors": ["These energies have no check against measurements for such oxides.", "In four cases, finer k-meshes moved these energies by up to 1.5 meV per formula unit (6% of that difference), and HSE06's by up to 4 meV (1% of that one).", "A doped cell is one arrangement, and not an average over them. So the arrangement, and the cell's shape, can decide the sign of a change, and of a trend with the share.", "The learned potential slightly favours polar forms. Of the first 135 cells that were searched again from another seed, two ended lower, by 1 and 4 meV per formula unit. "], "a_formula_unit_could_split_into": {"perovskite CaTiO₃": 0.625, "perovskite CaHfO₃": 0.375}, "its energy over the compounds into which it could split, in meV per formula unit": {"r²SCAN+rVV10": 65.9, "PBEsol": 62.9, "LDA": 69.4, "HSE06": 67.0, "methods_agree_on_the_sign": "yes"}, "each_phase_in_r²SCAN+rVV10": {"perovskite": {"space_group": "P1", "a_b_c_A": [3.882, 3.872, 3.88], "volume_per_formula_unit_A3": 58.3, "mean_bond_A_and_coordination": {"Ca": [2.453, 7.1], "Hf": [2.06, 6.0], "Ti": [1.957, 5.7]}, "framework's_bonds": {"ideal": 48, "lost": 0, "new": 0}, "largest_shift_from_an_ideal_site_A": 0.67, "HSE06_gap_eV": 4.12}, "perovskite CaTiO₃": {"space_group": "Pnma", "a_b_c_A": [3.813, 3.813, 3.802], "volume_per_formula_unit_A3": 55.25, "mean_bond_A_and_coordination": {"Ca": [2.462, 7.7], "Ti": [1.953, 6.0]}, "framework's_bonds": {"ideal": 24, "lost": 0, "new": 0}, "largest_shift_from_an_ideal_site_A": 0.44, "HSE06_gap_eV": 3.97}, "perovskite CaHfO₃": {"space_group": "Pnma", "a_b_c_A": [3.98, 3.98, 3.971], "volume_per_formula_unit_A3": 62.87, "mean_bond_A_and_coordination": {"Ca": [2.443, 6.4], "Hf": [2.079, 6.0]}, "framework's_bonds": {"ideal": 24, "lost": 0, "new": 0}, "largest_shift_from_an_ideal_site_A": 0.62, "HSE06_gap_eV": 6.17}}, "run_times": ["a search with the learned potential PET-MAD, 3 runs (20 to 40 atoms): 56 to 196 s each on 16 vCPUs (AMD EPYC, Intel Xeon).", "PBEsol relaxation in VASP, 6 runs (40 atoms): 285 to 954 s each on 32 vCPUs (AMD EPYC).", "PBEsol forces on displaced atoms in VASP, 13 runs (40 atoms): 1,634 to 2,292 s each on 32 vCPUs (AMD EPYC).", "r²SCAN+rVV10 relaxation in VASP (40 atoms): 668 s on 32 vCPUs (Intel Xeon).", "PBEsol permittivity and Born charges by perturbation theory in VASP, 2 runs (40 atoms): 1,251 to 1,479 s each on 32 vCPUs (AMD EPYC).", "r²SCAN+rVV10 forces on displaced atoms in VASP, 6 runs (40 atoms): 893 to 2,267 s each on 32 vCPUs (AMD EPYC, Intel Xeon).", "r²SCAN+rVV10 relaxation under constant forces in VASP, 7 runs (40 atoms): 696 to 1,631 s each on 32 vCPUs (AMD EPYC, Intel Xeon).", "PBEsol relaxation under constant forces in VASP, 2 runs (40 atoms): 659 to 675 s each on 32 vCPUs (AMD EPYC).", "LDA relaxation in VASP (40 atoms): 653 s on 32 vCPUs (AMD EPYC).", "LDA forces on displaced atoms in VASP, 6 runs (40 atoms): 251 to 1,769 s each on 32 vCPUs (AMD EPYC).", "LDA permittivity and Born charges by perturbation theory in VASP (40 atoms): 1,785 s on 32 vCPUs (Intel Xeon).", "LDA relaxation under constant forces in VASP, 2 runs (40 atoms): 392 to 956 s each on 32 vCPUs (AMD EPYC).", "r²SCAN+rVV10 levels on a fine mesh in VASP (40 atoms): 1,016 s on 32 vCPUs (AMD EPYC).", "PBEsol levels on a fine mesh in VASP, 2 runs (40 atoms): 328 to 464 s each on 32 vCPUs (AMD EPYC, Intel Xeon).", "LDA levels on a fine mesh in VASP (40 atoms): 507 s on 32 vCPUs (AMD EPYC).", "HSE06 single point in VASP, 3 runs (20 to 40 atoms): 391 to 1,438 s each on 32 vCPUs (AMD EPYC).", "dielectric-dependent hybrid single point in VASP (40 atoms): 1,401 s on 32 vCPUs (AMD EPYC).", "PBEsol relaxation in VASP, 4 runs (20 atoms): 103 to 194 s each on 16 vCPUs (AMD EPYC, Intel Xeon).", "PBEsol forces on displaced atoms in VASP, 4 runs (20 atoms): 459 to 638 s each on 16 vCPUs (AMD EPYC, Intel Xeon).", "r²SCAN+rVV10 relaxation in VASP, 2 runs (20 atoms): 630 to 703 s each on 16 vCPUs (AMD EPYC).", "PBEsol permittivity and Born charges by perturbation theory in VASP, 2 runs (20 atoms): 519 to 872 s each on 16 vCPUs (AMD EPYC).", "r²SCAN+rVV10 forces on displaced atoms in VASP, 5 runs (20 atoms): 498 to 1,066 s each on 16 vCPUs (AMD EPYC, Intel Xeon).", "LDA relaxation in VASP, 2 runs (20 atoms): 141 to 231 s each on 16 vCPUs (AMD EPYC).", "LDA forces on displaced atoms in VASP, 4 runs (20 atoms): 151 to 623 s each on 16 vCPUs (AMD EPYC).", "PBEsol levels on a fine mesh in VASP, 2 runs (20 atoms): 107 to 204 s each on 16 vCPUs (AMD EPYC, Intel Xeon)."]}